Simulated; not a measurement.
{"property": "cleavage with guests", "host": "AlN", "host_structure": "wurtzite", "plane": "(1 0 -1 0)", "guest": "Si on Al sites", "coverage": "1.62 per nm², which is 1 in 4 of the plane's own cells", "series": ["The cleavage of wurtzite AlN on (1 0 -1 0), with guests on Al sites, 1 in 4 cells", "The cleavage of wurtzite AlN on (1 0 -1 0), with Si on Al sites"], "definition": "The guests lie in an ordered sheet at the cut. The work of separation is the energy to part the crystal at a cut, per unit area, and so is the sum of the two new faces' energies. The rigid one moves the two sides apart with no atom relaxed, and the traction is its slope with the opening. The relaxed work's change for each guest is the guest's energy on the new face less that in the crystal, which is the segregation energy in Rice and Wang's theory of embrittlement. A negative one weakens the crystal. The number of guests is fixed, as in a fast fracture, and every cell is neutral. The relaxed work takes them from their lowest form in the crystal to their lowest on a face, and the rigid one parts the crystal as it has relaxed around them. The rigid values are those of one cut. The cut one layer further along, or one that leaves the guests on the other half, can be weaker. Other defects of the same atoms in the crystal, such as an interstitial guest beside a vacancy, weren't searched, and may be lower. The z axis is the plane's normal, so a slab's upper face is (1 0 -1 0).", "method": "r²SCAN in VASP 6.6.1 (a patched build), on 64 sites that are 10.8 Å thick, in a cell of 7.96 × 7.96 Å at 77°, with about 12.5 Å of vacuum once they're apart. The learned potential PET-MAD ranked the plane's cuts, of which r²SCAN's lowest was taken, and searched the clean faces for a reconstruction in this cell. It then relaxed the guest from the faces' outermost Al sites, and from each sort of Al site in the crystal, in 58 relaxations. r²SCAN relaxed the lowest forms, and every value and structure here is DFT's. In the crystal the plane's lattice and the cell's lean were held, and its height relaxed on the coarser mesh, so the traction at no opening isn't quite zero. Moments were tried with the guest in the crystal and on a face. Proposed forms in which a layer peels off were left out, since in a metastable crystal they begin another phase. So were clean faces on which the search's heat or hard shakes had put an atom on another element's site, or sunk one metal below another, which takes diffusion. The slab's middle, with 16 of its atoms, was held as in the crystal. The rest was relaxed on 8 k-points, and the energy is on 25 k-points, with Gaussian smearing of 0.1 eV and, where its faces differ, a dipole correction. A relaxation had that only if the slab has a gap and its two vacuum levels differ by over 1 eV. The closed cell has the same points in the plane, and its cut was opened by lengthening its third vector, with fewer points along that as it opens. All values are from plane waves to 600 eV and the PAW datasets Al, N_GW_new and Si. Stresses were corrected for the basis's Pulay stress. Moments, parallel on each face, were tried on the atoms that lose bonds, in the rigid cut and in any low slab with a gap under 0.6 eV. A magnetic state is given if it's over 4 meV lower, so where moments are just setting in, a traction can be too high by a few per cent of the peak. PBEsol and r²SCAN+rVV10 repeated the key energies, and the traction at r²SCAN's peak, as single points on its structures, strained to their own lattices, but for r²SCAN+rVV10, which is on r²SCAN's. HSE06 repeated the relaxed work on the unstrained structures and 4 k-points, with r²SCAN's change to the finer mesh added. The other functionals had the starting moments of r²SCAN's magnetic states, and tried no others. Bader's charges are from critic2. Neighbours are listed out to 2.30 Å, or to 1.22 times the nearest one's distance if that is more, and gaps are those on the k-mesh. There is no spin–orbit coupling, zero-point motion or temperature.", "known_errors": "Values of this sort haven't been checked against measurements. In a few tests, a finer k-mesh, a thicker slab or single points in a second code, our DFT code, moved a guest's change in the relaxed work by about 0.01 eV, or under 1% of its cell's work. A harder search of 9 random cases moved none by over 0.01 eV. Those forms are included, but a face, or a guest on a site, may have a lower one too. The changes in the rigid work and the traction depend far more on the guest's form, and on how it lies to the cut: with N in AlN, two equally low forms give the first as 0.0 and −1.0 eV. ", "doubts": ["Some of these results are doubtful; see the notes after them."], "change_in_the_relaxed_work_eV_per_guest": {"r2SCAN": -2.83, "PBEsol": -2.17, "r2SCAN+rVV10": -2.81, "HSE06": -2.82}, "agreement_on_that_change": "The methods agree on the sign. They span 0.66 eV, or 25% of their mean size.", "change_in_the_relaxed_work_percent": {"r2SCAN": -15.2, "PBEsol": -11.9, "r2SCAN+rVV10": -13.9, "HSE06": -15.6}, "change_in_the_rigid_work_eV_per_guest": {"r2SCAN": -2.9, "PBEsol": -2.18, "r2SCAN+rVV10": -2.84}, "change_in_the_peak_traction_percent": {"r2SCAN": -7.7, "PBEsol": -6.2, "r2SCAN+rVV10": -7.4}, "agreement_on_the_traction's_change": "The methods agree on the sign. They span 1.5 percentage points, or 21% of their mean size.", "relaxed_work_of_separation_J_per_m2": {"with_guests": {"r2SCAN": 4.11, "PBEsol": 4.13, "r2SCAN+rVV10": 4.51, "HSE06": 3.94}, "clean": {"r2SCAN": 4.84, "PBEsol": 4.69, "r2SCAN+rVV10": 5.24, "HSE06": 4.67}}, "peak_traction_GPa": {"with_guests": {"r2SCAN": 41.1, "PBEsol": 39.5, "r2SCAN+rVV10": 42.0}, "clean": {"r2SCAN": 44.5, "PBEsol": 42.1, "r2SCAN+rVV10": 45.3}}, "cut": {"bonds_broken_in_the_cell": "8 Al–N of 1.89 Å", "outermost_atoms": "4 Al + 4 N on both faces", "gap_between_its_atomic_planes_ang": 1.79}, "perfect_crystal_r2SCAN": {"space_group": "P6_3mc (186)", "conventional_cell_to_which_the_indices_refer": {"a_ang": 3.105, "c_ang": 4.975, "gamma": 120.0}, "gap_eV": 4.93, "atoms": [{"element": "Al", "neighbours_ang": "3 N at 1.887, 1 N at 1.899", "bader_charge_e": 2.41}, {"element": "N", "neighbours_ang": "3 Al at 1.887, 1 Al at 1.899", "bader_charge_e": -2.41}]}, "guest_in_the_crystal_r2SCAN": {"distance_from_the_cut's_middle_ang": 0.89, "neighbours_ang": "4 N at 1.780", "bader_charge_e": 3.02, "expansion_along_the_normal_ang": -0.01, "gap_eV": 0.0, "starts_on_the_coarser_mesh": [{"start": "one of the search's", "ended": "as the one given"}, {"start": "a shake of the best", "energy_eV": 0.0}], "structure": {"cell_ang": [[6.21, -4.975, 0.0], [6.21, 4.975, 0.0], [0.0, 0.0, 10.745]], "atoms_ang": ["Al 0.000 0.018 0.909", "N 0.000 -1.872 0.890", "Al 1.549 -2.478 1.795", "N 1.547 -4.382 1.784", "Al 1.554 0.008 3.585", "N 1.555 -1.888 3.584", "Al 3.110 -2.475 4.476", "N 3.104 -4.374 4.477", "Al 3.107 0.011 6.268", "N 3.115 -1.887 6.280", "Al 4.668 -2.486 7.157", "N 4.660 -4.375 7.163", "Al 4.671 0.027 8.959", "N 4.749 -1.914 9.009", "N 6.210 -4.263 9.849", "Al 3.106 0.005 0.898", "N 3.105 -1.891 0.895", "Al 4.646 -2.488 1.785", "N 4.657 -4.376 1.787", "Al 4.660 0.012 3.581", "N 4.665 -1.887 3.567", "Al 6.210 -2.484 4.470", "N 6.210 -4.379 4.477", "Al 6.210 0.009 6.265", "N 6.210 -1.889 6.266", "Al 7.751 -2.486 7.157", "N 7.759 -4.375 7.163", "Al 7.748 0.027 8.959", "N 7.670 -1.914 9.009", "Al 9.315 -2.485 9.860", "N 9.320 -4.381 9.847", "Al 6.210 0.028 0.883", "N 6.210 -1.914 0.793", "Al 7.773 -2.488 1.785", "N 7.763 -4.376 1.787", "Al 7.760 0.012 3.581", "N 7.754 -1.887 3.567", "Al 9.310 -2.475 4.476", "N 9.316 -4.374 4.477", "Al 9.313 0.011 6.268", "N 9.304 -1.887 6.280", "Al 10.862 -2.481 7.165", "N 10.869 -4.384 7.170", "Al 10.855 0.020 8.945", "N 10.859 -1.871 8.960", "Al 12.419 -2.462 9.850", "N 12.419 -4.351 9.849", "Al 9.314 0.005 0.898", "N 9.314 -1.891 0.895", "Al 10.871 -2.478 1.795", "N 10.872 -4.382 1.784", "Al 10.866 0.008 3.585", "N 10.865 -1.888 3.584", "Al 12.419 -2.480 4.477", "N 12.419 -4.377 4.478", "Al 12.419 0.001 6.265", "N 12.419 -1.895 6.274", "Al 13.977 -2.481 7.165", "N 13.970 -4.384 7.170", "Al 13.984 0.020 8.945", "N 13.980 -1.871 8.960", "Al 15.524 -2.485 9.860", "N 15.519 -4.381 9.847", "Si 6.210 -2.479 9.853"]}}, "guest_on_a_face_r2SCAN": {"face": "upper", "height_over_the_host's_outermost_atom_ang": -0.96, "neighbours_ang": "1 N at 1.675, 1 N at 1.704, 1 N at 1.801, 1 N at 1.823", "bader_charge_e": 3.07, "moment_muB": 0.0, "slab_gap_eV": 0.8, "ionisation_energy_of_the_highest_filled_level_which_may_be_a_surface_state_eV": {"upper_face": 3.82, "lower_face": 3.15}, "moment_muB_per_cell": 1.0, "starts_on_the_coarser_mesh": [{"start": "one of the search's", "energy_eV": 0.41, "face": "upper", "height_over_the_host's_outermost_atom_ang": -0.78, "neighbours_ang": "2 N at 1.691, 1 N at 1.799, 1 N at 1.820"}, {"start": "a trial of moments", "energy_eV": 0.07, "face": "upper", "height_over_the_host's_outermost_atom_ang": -0.79, "neighbours_ang": "2 N at 1.689, 1 N at 1.802, 1 N at 1.820", "moment_muB": 0.0}, {"start": "a shake of the best", "ended": "as the one given"}, {"start": "the parted crystal", "energy_eV": 0.14, "face": "upper", "height_over_the_host's_outermost_atom_ang": 0.03, "neighbours_ang": "1 N at 1.692, 2 N at 1.820", "moment_muB": 0.24}], "structure": {"cell_ang": [[6.21, -4.975, 0.0], [6.21, 4.975, 0.0], [0.0, 0.0, 21.5]], "atoms_ang": ["Al -0.001 0.861 6.570", "N -0.001 -2.384 6.319", "Al 1.552 -1.793 7.033", "N 1.550 -4.876 7.107", "Al 1.550 -0.026 9.021", "N 1.551 -1.897 8.994", "Al 3.104 -2.476 9.835", "N 3.104 -4.375 9.835", "Al 3.104 0.011 11.628", "N 3.104 -1.887 11.628", "Al 4.674 -2.522 12.470", "N 4.657 -4.402 12.471", "N 4.686 -2.419 14.358", "Al 6.184 -1.718 15.289", "N 6.225 -4.955 15.101", "Al 3.104 0.862 6.566", "N 3.103 -2.385 6.318", "Al 4.657 -1.794 7.030", "N 4.656 -4.877 7.106", "Al 4.656 -0.027 9.013", "N 4.656 -1.897 8.989", "Al 6.209 -2.476 9.835", "N 6.209 -4.375 9.835", "Al 6.209 0.011 11.628", "N 6.209 -1.887 11.628", "Al 7.744 -2.489 12.474", "N 7.764 -4.375 12.455", "Al 7.753 0.638 14.381", "N 7.724 -2.394 14.370", "Al 9.280 -1.693 14.934", "N 9.406 -4.877 14.967", "Al 6.209 0.863 6.566", "N 6.209 -2.386 6.317", "Al 7.761 -1.793 7.032", "N 7.763 -4.877 7.107", "Al 7.764 -0.028 9.021", "N 7.762 -1.898 8.990", "Al 9.314 -2.476 9.835", "N 9.314 -4.375 9.835", "Al 9.314 0.011 11.628", "N 9.314 -1.887 11.628", "Al 10.860 -2.473 12.435", "N 10.865 -4.365 12.506", "Al 10.872 0.681 14.445", "N 10.854 -2.508 14.387", "Al 12.429 -1.706 14.904", "N 12.322 -4.875 14.964", "Al 9.313 0.862 6.570", "N 9.314 -2.384 6.318", "Al 10.866 -1.792 7.033", "N 10.866 -4.877 7.101", "Al 10.866 -0.025 9.021", "N 10.867 -1.897 8.994", "Al 12.419 -2.476 9.835", "N 12.419 -4.375 9.835", "Al 12.419 0.011 11.628", "N 12.419 -1.887 11.628", "Al 13.980 -2.511 12.446", "N 13.969 -4.379 12.447", "Al 13.961 0.697 14.394", "N 13.998 -2.428 14.373", "Al 15.570 -1.674 14.885", "N 15.516 -4.932 15.110", "Si 4.670 0.668 14.329"]}}, "clean_slab_r2SCAN": {"slab_gap_eV": 3.51, "ionisation_energy_of_the_highest_filled_level_which_may_be_a_surface_state_eV": 5.92, "largest_move_from_the_crystal's_sites_ang": 0.91}, "rigid_opening_with_guests_r2SCAN": {"columns": ["opening_ang", "energy_J_per_m2", "traction_GPa", "gap_eV", "largest_moment_muB"], "rows": ["0 | 0.0 | -0.19 | 0.0 | –", "0.25 | 0.565 | 36.7 | 0.0 | –", "0.4 | 1.158 | 41.1 | 0.0 | –", "0.45 | 1.359 | 40.3 | 0.0 | 0.11", "0.65 | 2.129 | 36.4 | 0.0 | 0.21", "0.9 | 2.957 | 29.7 | 0.0 | 0.26", "1.4 | 4.098 | 16.5 | 0.26 | 0.28", "2.2 | 4.888 | 5.26 | 0.38 | 0.25", "apart | 5.254 | – | 0.42 | 0.24"]}, "rigid_opening_clean_r2SCAN": {"columns": ["opening_ang", "energy_J_per_m2", "traction_GPa", "gap_eV"], "rows": ["0 | 0.0 | 0.0 | 4.93", "0.25 | 0.578 | 38.1 | 4.64", "0.45 | 1.426 | 44.5 | 4.35", "0.65 | 2.302 | 42.3 | 4.01", "0.9 | 3.273 | 35.0 | 3.47", "1.4 | 4.626 | 19.7 | 2.49", "2.2 | 5.569 | 6.28 | 1.83", "apart | 6.005 | – | 1.73"]}, "notes_on_the_results": {"doubts": ["The clean slab's relaxation reaches its held middle, whose bonds changed by up to 1.4% and whose forces reach 0.5 eV/Å. So a thicker slab may give a lower work."]}, "run_times": ["r²SCAN relaxation of the crystal, in VASP (4 atoms): 196 s on 16 vCPUs (AMD EPYC).", "a search of cuts and their faces on the learned potential PET-MAD (16 atoms): 125 s on 16 vCPUs (AMD EPYC).", "r²SCAN relaxation of a slab, in VASP, 2 runs (16 atoms): 266 to 466 s each on 16 vCPUs (AMD EPYC).", "r²SCAN relaxation of a slab, from a shake, in VASP (16 atoms): 495 s on 16 vCPUs (AMD EPYC).", "a search of faces in a wider cell on the learned potential PET-MAD (64 atoms): 728 s on 16 vCPUs (AMD EPYC).", "r²SCAN relaxation of a slab, in VASP, 4 runs (64 atoms): 514 to 2,769 s each on 32 vCPUs (AMD EPYC, Intel Xeon).", "r²SCAN relaxation of a slab, from a shake, in VASP, 2 runs (64 atoms): 3,745 to 6,875 s each on 32 vCPUs (AMD EPYC).", "a search of a guest's sites on the learned potential PET-MAD (64 atoms): 423 s on 16 vCPUs (AMD EPYC).", "r²SCAN single point of the closed cell, in VASP, 5 runs (64 atoms): 88 to 629 s each on 32 vCPUs (AMD EPYC, Intel Xeon).", "r²SCAN single point of a slab, in VASP, 6 runs (64 atoms): 296 to 3,889 s each on 32 vCPUs (AMD EPYC).", "r²SCAN single point of a partly opened cut, in VASP, 13 runs (64 atoms): 334 to 1,652 s each on 32 vCPUs (AMD EPYC, Intel Xeon).", "PBEsol relaxation of the crystal, in VASP (4 atoms): 38 s on 16 vCPUs (AMD EPYC).", "PBEsol single point of the closed cell, in VASP, 2 runs (64 atoms): 258 to 391 s each on 32 vCPUs (AMD EPYC).", "PBEsol single point of a slab, in VASP, 4 runs (64 atoms): 474 to 2,674 s each on 32 vCPUs (AMD EPYC, Intel Xeon).", "PBEsol single point of a partly opened cut, in VASP, 2 runs (64 atoms): 343 to 456 s each on 32 vCPUs (AMD EPYC, Intel Xeon).", "r²SCAN+rVV10 single point of the closed cell, in VASP, 2 runs (64 atoms): 623 to 637 s each on 32 vCPUs (AMD EPYC).", "r²SCAN+rVV10 single point of a slab, in VASP, 4 runs (64 atoms): 865 to 3,446 s each on 32 vCPUs (AMD EPYC, Intel Xeon).", "r²SCAN+rVV10 single point of a partly opened cut, in VASP, 2 runs (64 atoms): 528 to 614 s each on 32 vCPUs (AMD EPYC).", "HSE06 single point of the closed cell, in VASP, 2 runs (64 atoms): 988 to 1,261 s each on 32 vCPUs (AMD EPYC).", "HSE06 single point of a slab, in VASP, 2 runs (64 atoms): 2,573 to 3,198 s each on 32 vCPUs (AMD EPYC).", "r²SCAN relaxation of the crystal with its guest, in VASP (64 atoms): 882 s on 32 vCPUs (AMD EPYC).", "r²SCAN trial of moments, in VASP (64 atoms): 457 s on 32 vCPUs (AMD EPYC).", "r²SCAN relaxation of the crystal with its guest, from a shake, in VASP (64 atoms): 1,645 s on 32 vCPUs (AMD EPYC)."]}